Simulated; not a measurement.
{"series": "Adsorption of compounds of Ru on hydroxylated bixbyite In₂O₃(111), with 3.4 bridging OH per nm²", "what_changes": "the ligands", "about": "These values are gathered from the members' own records, and the series may have further members that aren't given here. A pair of members is compared in the methods that have both. The methods disagree on it if two put it in opposite orders, each by more than any stated margin, and it's otherwise too close to tell if one is within that margin. Signs are counted likewise. A percentage is null where the mean size is within the margin. Agreement between methods doesn't show that they're right.", "quantities": [{"quantity": "adsorption energy, in eV", "methods_and_checks": ["Plane-wave PAW DFT, with one adsorbate in a periodic slab's cell. A learned potential proposed the poses, r²SCAN+rVV10 relaxed the best, and the other functionals took its lowest structure, which they relaxed again on metals and left as it was elsewhere, so another form may be lower in them. Each value is for the lowest structure found in which the adsorbate stays whole, counted from the clean slab and the free adsorbate, and is negative for binding. A member that reacted in every start, or in effect in its lowest structure, is missing. Reactions weren't searched for and no barrier was calculated, so a member with no remark on a lower product may be only metastable too. Members can also differ in their cell, as each one's coverage shows, and unlike surfaces in their slab's thickness and in how fully they're ended."], "members": [{"member": "RuO4", "note": "0.6 per nm²; Ru bonded to the surface's O at 2.36 Å; its class is unchecked against measurements", "r²SCAN+rVV10": -1.1, "rev-vdW-DF2": -0.74, "RPBE-D3": -0.63, "HSE06-D3": -0.94, "ωB97M-V": -0.83}, {"member": "RuCp2", "note": "0.6 per nm²; no bond to the surface; its class is unchecked against measurements", "r²SCAN+rVV10": -0.97, "rev-vdW-DF2": -0.73, "RPBE-D3": -0.75, "HSE06-D3": -1.02, "ωB97M-V": -1.0}, {"member": "Ru(EtCp)2", "note": "0.6 per nm²; no bond to the surface; its class is unchecked against measurements", "r²SCAN+rVV10": -1.23, "rev-vdW-DF2": -0.95, "RPBE-D3": -1.11, "HSE06-D3": -1.38, "ωB97M-V": -1.28}], "agreement": {"margin": 0.05, "all methods": {"on_each_member's_sign": {"agree": 3, "disagree": 0}, "on_each_pair's_order": {"agree": 2, "disagree": 1}}, "rev-vdW-DF2 against r²SCAN+rVV10": {"on_each_member's_sign": {"agree": 3, "disagree": 0}, "on_each_pair's_order": {"agree": 2, "disagree": 0, "too_close_to_tell": 1}, "mean_difference": 0.293, "mean_absolute_difference_as_percent_of_the_mean_size": 26.7, "mean_absolute_difference_in_changes_between_members_as_percent_of_their_mean_size": 46.2}, "RPBE-D3 against r²SCAN+rVV10": {"on_each_member's_sign": {"agree": 3, "disagree": 0}, "on_each_pair's_order": {"agree": 2, "disagree": 1}, "mean_difference": 0.27, "mean_absolute_difference_as_percent_of_the_mean_size": 24.5, "mean_absolute_difference_in_changes_between_members_as_percent_of_their_mean_size": 134.6}, "HSE06-D3 against r²SCAN+rVV10": {"on_each_member's_sign": {"agree": 3, "disagree": 0}, "on_each_pair's_order": {"agree": 2, "disagree": 1}, "mean_difference": -0.0133, "mean_absolute_difference_as_percent_of_the_mean_size": 10.9, "mean_absolute_difference_in_changes_between_members_as_percent_of_their_mean_size": 119.2}, "ωB97M-V against r²SCAN+rVV10": {"on_each_member's_sign": {"agree": 3, "disagree": 0}, "on_each_pair's_order": {"agree": 2, "disagree": 1}, "mean_difference": 0.0633, "mean_absolute_difference_as_percent_of_the_mean_size": 10.6, "mean_absolute_difference_in_changes_between_members_as_percent_of_their_mean_size": 123.1}}}]}